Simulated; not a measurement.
{"formula": "La3As2", "space_group": "R-3m", "property": "Bader charges", "method": {"name": "r²SCAN+rVV10, with Bader's analysis of the density", "program": "our DFT code", "known_error": "In our tests on over 100 crystals, our DFT code's and VASP's mean charges of an element differed by 0.01 e in the median, and by about 0.3 e at most, in perchlorates, where our DFT code's match a calculation with all the electrons."}, "notes": ["Sites are numbered by element in the order of the structure's list, and are given only where an element's atoms differ by 0.05 e or more.", "A Bader charge is not an oxidation state: in a salt it's usually smaller, and in an alloy it also counts how the atoms share the space.", "Our own script averages the atoms' charges, and gives any maximum of the density on a bond between two like atoms of a non-metal or metalloid to those atoms.", "Electrons between the atoms, as in an electride, count as an atom's unless the density has a maximum there.", "The remaining notes are on the crystal's structure and ground state.", "r²SCAN+rVV10 can give a metal moments that are too large, or that the real one lacks, and can choose the wrong order."], "structure": {"cell": {"a": 4.309, "c": 30.78}, "sites": [["La", "3a", 0, 0, 0], ["La", "6c", 0, 0, 0.2198], ["As", "6c", 0, 0, 0.3924]], "relaxed_in": "r²SCAN+rVV10", "starting_structure": "a guess, made by putting other elements into a known structure and scaling its cell"}, "values": {"mean_charges_e": {"La": 1.16, "As": -1.75}, "charges_of_unlike_sites_e": {"La1": 1.62, "La2": 0.94}, "mean_basin_volumes_Å3": {"La": 31.5, "As": 35.2}}, "ground_state": {"method": "r²SCAN+rVV10", "program": "our DFT code", "energy_above_hull_meV_per_atom": 59, "magnetic_order": "antiferromagnetic"}, "run_times": {"this_property": ["Our DFT code, r²SCAN+rVV10 single point with Bader charges, 2 runs (10 atoms, 361 k-points, spin-polarised): 52 to 60 s each on 16 vCPUs (AMD EPYC)."]}}